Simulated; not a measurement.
{"series": "Wet etching by H₂O₂ with HCl, as an oxidant, with 3 further water molecules: Si(SiH₃)–SiH₃, with H or F on the centre", "what_changes": "the number of F groups on the centre", "about": "These values are gathered from the members' own records, and the series may have further members that aren't given here. A pair of members is compared in the methods that have both. The methods disagree on it if two put it in opposite orders, each by more than any stated margin, and it's otherwise too close to tell if one is within that margin. Signs are counted likewise. A percentage is null where the mean size is within the margin. Agreement between methods doesn't show that they're right.", "quantities": [{"quantity": "the free-energy barrier at 25 °C, in kJ/mol, as the largest rise from the separate reactants, their complex or an intermediate", "methods_and_checks": ["Each cluster is a free molecule, whose name gives the bond that breaks after a dash, or as atoms 1 and 2 of its SMILES, and one step's rate isn't a film's etch rate. The functionals' values are def2-TZVPD single points by PySCF 2.15.1, in SMD water unless another continuum is named, on B3LYP-D4's structures, which a learned potential proposed, and with B3LYP-D4's vibrations. Any CCSD(T) is Psi4 1.11's DLPNO, with MP2's correction to the basis limit and ωB97M-V's solvation. The separate reactants are the cluster alone, and the etchant with its waters, each at 1 mol/L but for water, which is pure. Every method's barrier is along the path whose top is the lowest found by ωB97M-V, though it may start from a minimum beside that path, and every method's highest free energy is on that same path, which needn't be the lowest by the other methods. These calculations missed their check against measurements. ωB97M-V's barriers are 13 kJ/mol (17%) off on average for molecules in water, and order 49 of 53 clearly different pairs rightly, but its differences are about as far off as the measured ones are large. Against films' etch rates it's 27 kJ/mol (30%) off for Si, Ge and their compounds, and 44 (54%) too low for metals' oxides. It orders only 24 of 35 clear pairs of films rightly, and wrongly makes nitride faster than silica in dilute HF, and Ge slower than Si in H₂O₂.", "In our oxidations by peroxides, ωB97M-V is on average 14 kJ/mol (about 12% of the barrier) above CCSD(T) at 100 highest saddles whose O–O is over 1.7 Å, by up to 49, but on average level with it at 292 shorter ones. So a barrier with a long O–O is probably too high, and its choice between two mechanisms with unlike O–O lengths is unreliable.", "The products' complex is the lowest oxidised form that was found, which may lie further steps beyond the last saddle.", "The etchant's parts start together, and the cost of bringing them together from a dilute bath is left out."], "members": [{"member": "SiH₂(SiH₃)–SiH₃", "note": "Oxidation in one step. Its zero leaves out the coming together of Cl⁻, H₃O⁺ and H₂O₂ from a dilute bath, whose free energy is +42 kJ/mol by ωB97M-V at 1 mol/L, from three waters round each. Its record lists a doubt.", "ωB97M-V": 133.3, "PBE0-D3(BJ)": 125.3, "LC-ωPBE-D3(BJ)": 150.2, "CCSD(T)": 134.6, "ωB97M-V in C-PCM": 139.4}, {"member": "SiH(SiH₃)F–SiH₃", "note": "Oxidation in several steps. Its zero leaves out the coming together of Cl⁻, H₃O⁺ and H₂O₂ from a dilute bath, whose free energy is +42 kJ/mol by ωB97M-V at 1 mol/L, from three waters round each.", "ωB97M-V": 97.1, "PBE0-D3(BJ)": 89.6, "r²SCAN-D4": 61.3, "LC-ωPBE-D3(BJ)": 114.3, "CCSD(T)": 99.6, "ωB97M-V in C-PCM": 108.7}, {"member": "Si(SiH₃)F₂–SiH₃", "note": "Oxidation in several steps. Its zero leaves out the coming together of Cl⁻, H₃O⁺ and H₂O₂ from a dilute bath, whose free energy is +42 kJ/mol by ωB97M-V at 1 mol/L, from three waters round each.", "ωB97M-V": 77.0, "PBE0-D3(BJ)": 70.5, "r²SCAN-D4": 42.3, "LC-ωPBE-D3(BJ)": 92.7, "ωB97M-V in C-PCM": 88.0}]}, {"quantity": "the path's highest free energy above the separate reactants at 25 °C, in kJ/mol", "methods_and_checks": ["Each cluster is a free molecule, whose name gives the bond that breaks after a dash, or as atoms 1 and 2 of its SMILES, and one step's rate isn't a film's etch rate. The functionals' values are def2-TZVPD single points by PySCF 2.15.1, in SMD water unless another continuum is named, on B3LYP-D4's structures, which a learned potential proposed, and with B3LYP-D4's vibrations. Any CCSD(T) is Psi4 1.11's DLPNO, with MP2's correction to the basis limit and ωB97M-V's solvation. The separate reactants are the cluster alone, and the etchant with its waters, each at 1 mol/L but for water, which is pure. Every method's barrier is along the path whose top is the lowest found by ωB97M-V, though it may start from a minimum beside that path, and every method's highest free energy is on that same path, which needn't be the lowest by the other methods. These calculations missed their check against measurements. ωB97M-V's barriers are 13 kJ/mol (17%) off on average for molecules in water, and order 49 of 53 clearly different pairs rightly, but its differences are about as far off as the measured ones are large. Against films' etch rates it's 27 kJ/mol (30%) off for Si, Ge and their compounds, and 44 (54%) too low for metals' oxides. It orders only 24 of 35 clear pairs of films rightly, and wrongly makes nitride faster than silica in dilute HF, and Ge slower than Si in H₂O₂.", "In our oxidations by peroxides, ωB97M-V is on average 14 kJ/mol (about 12% of the barrier) above CCSD(T) at 100 highest saddles whose O–O is over 1.7 Å, by up to 49, but on average level with it at 292 shorter ones. So a barrier with a long O–O is probably too high, and its choice between two mechanisms with unlike O–O lengths is unreliable.", "The products' complex is the lowest oxidised form that was found, which may lie further steps beyond the last saddle.", "The etchant's parts start together, and the cost of bringing them together from a dilute bath is left out."], "members": [{"member": "SiH₂(SiH₃)–SiH₃", "ωB97M-V": 133.3, "PBE0-D3(BJ)": 125.3, "LC-ωPBE-D3(BJ)": 150.2, "CCSD(T)": 134.6, "ωB97M-V in C-PCM": 139.4}, {"member": "SiH(SiH₃)F–SiH₃", "ωB97M-V": 97.1, "PBE0-D3(BJ)": 89.6, "r²SCAN-D4": 61.3, "LC-ωPBE-D3(BJ)": 114.3, "CCSD(T)": 99.6, "ωB97M-V in C-PCM": 108.7}, {"member": "Si(SiH₃)F₂–SiH₃", "ωB97M-V": 77.0, "PBE0-D3(BJ)": 70.5, "r²SCAN-D4": 42.3, "LC-ωPBE-D3(BJ)": 92.7, "ωB97M-V in C-PCM": 88.0}]}]}